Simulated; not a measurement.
{"series": "Adsorption of Cl on bare oxides", "what_changes": "the oxide", "about": "These values are gathered from the members' own records, and the series may have further members that aren't given here. A pair of members is compared in the methods that have both. The methods disagree on it if two put it in opposite orders, each by more than any stated margin, and it's otherwise too close to tell if one is within that margin. Signs are counted likewise. A percentage is null where the mean size is within the margin. Agreement between methods doesn't show that they're right.", "quantities": [{"quantity": "adsorption energy, in eV", "methods_and_checks": ["Plane-wave PAW DFT, with one adsorbate in a periodic slab's cell. A learned potential proposed the poses, r²SCAN+rVV10 relaxed the best, and the other functionals took its lowest structure, which they relaxed again on metals and left as it was elsewhere, so another form may be lower in them. Each value is for the lowest structure found in which the adsorbate stays whole, counted from the clean slab and the free adsorbate, and is negative for binding. A member that reacted in every start, or in effect in its lowest structure, is missing. Reactions weren't searched for and no barrier was calculated, so a member with no remark on a lower product may be only metastable too. Members can also differ in their cell, as each one's coverage shows, and unlike surfaces in their slab's thickness and in how fully they're ended."], "members": [{"member": "bare MgO(100)", "note": "0.7 per nm²; Cl bonded to the surface's Mg at 2.65 Å; its class is unchecked against measurements", "r²SCAN+rVV10": -1.51, "rev-vdW-DF2": -1.47, "RPBE-D3": -1.41, "HSE06-D3": -1.41, "ωB97M-V": -1.12}, {"member": "bare α-Al₂O₃(0001)", "note": "0.7 per nm²; Cl bonded to the surface's Al at 2.13 Å; its class is unchecked against measurements; its own record has a doubt", "r²SCAN+rVV10": -1.9, "rev-vdW-DF2": -1.99, "RPBE-D3": -1.96, "HSE06-D3": -1.5}, {"member": "bare α-quartz SiO₂(0001), closed by siloxane bridges", "note": "0.7 per nm²; no bond to the surface; its class is unchecked against measurements", "r²SCAN+rVV10": -0.22, "rev-vdW-DF2": -0.24, "RPBE-D3": -0.21, "HSE06-D3": -0.19, "ωB97M-V": -0.1}, {"member": "bare anatase TiO₂(101)", "note": "0.9 per nm²; Cl bonded to the surface's Ti at 2.53 Å; its class is unchecked against measurements", "r²SCAN+rVV10": -0.7, "rev-vdW-DF2": -0.72, "RPBE-D3": -0.54, "HSE06-D3": -0.57, "ωB97M-V": -0.35}, {"member": "bare NiO(100)", "note": "0.7 per nm²; Cl bonded to the surface's Ni at 2.25 Å; its class is unchecked against measurements", "r²SCAN+rVV10": -2.33, "rev-vdW-DF2": -2.77, "RPBE-D3": -2.57, "HSE06-D3": -1.59}, {"member": "bare Cu₂O(111)", "note": "0.8 per nm²; Cl bonded to the surface's Cu at 2.08 Å; counted from a metastable form of the clean slab; this state may have a partly filled band, so its energy may depend more than usual on the coverage; its class is unchecked against measurements; its own record has a doubt", "r²SCAN+rVV10": -3.51, "rev-vdW-DF2": -3.31, "RPBE-D3": -3.19, "HSE06-D3": -3.02}, {"member": "bare wurtzite ZnO(10-10)", "note": "0.7 per nm²; Cl bonded to the surface's Zn at 2.36 Å; on a denser k-mesh than usual; this state may have a partly filled band, so its energy may depend more than usual on the coverage; its class is unchecked against measurements; its own record has a doubt", "r²SCAN+rVV10": -2.15, "rev-vdW-DF2": -2.14, "RPBE-D3": -2.08}, {"member": "bare β-Ga₂O₃(010)", "note": "0.7 per nm²; Cl bonded to the surface's Ga at 2.34 Å; counted from a metastable form of the clean slab; on a denser k-mesh than usual; this state may have a partly filled band, so its energy may depend more than usual on the coverage; its class is unchecked against measurements; its own record has a doubt", "r²SCAN+rVV10": -2.77, "rev-vdW-DF2": -2.73, "RPBE-D3": -2.56}, {"member": "bare bixbyite Y₂O₃(111)", "note": "0.5 per nm²; Cl bonded to the surface's Y at 2.84 Å; its class is unchecked against measurements; its own record has a doubt", "r²SCAN+rVV10": -2.84, "rev-vdW-DF2": -2.68, "RPBE-D3": -2.48, "HSE06-D3": -2.67}, {"member": "bare monoclinic ZrO₂(-111)", "note": "0.8 per nm²; Cl bonded to the surface's Zr at 2.57 Å; its class is unchecked against measurements", "r²SCAN+rVV10": -1.69, "rev-vdW-DF2": -1.46, "RPBE-D3": -1.24, "HSE06-D3": -1.55, "ωB97M-V": -1.48}, {"member": "bare α-MoO₃(010)", "note": "0.8 per nm²; no bond to the surface; its class is unchecked against measurements", "r²SCAN+rVV10": -0.22, "rev-vdW-DF2": -0.2, "RPBE-D3": -0.14, "HSE06-D3": -0.14, "ωB97M-V": -0.08}, {"member": "bare bixbyite In₂O₃(111)", "note": "0.6 per nm²; Cl bonded to the surface's In at 2.64 Å; its class is unchecked against measurements", "r²SCAN+rVV10": -2.12, "rev-vdW-DF2": -1.84, "RPBE-D3": -1.69, "HSE06-D3": -1.94, "ωB97M-V": -1.85}, {"member": "bare rutile SnO₂(110)", "note": "0.8 per nm²; Cl bonded to the surface's Sn at 2.48 Å; its class is unchecked against measurements", "r²SCAN+rVV10": -1.72, "rev-vdW-DF2": -1.62, "RPBE-D3": -1.46, "HSE06-D3": -1.53, "ωB97M-V": -1.35}, {"member": "bare hexagonal La₂O₃(0001)", "note": "0.8 per nm²; Cl bonded to the surface's La at 2.98 Å; its class is unchecked against measurements", "r²SCAN+rVV10": -1.9, "rev-vdW-DF2": -1.8, "RPBE-D3": -1.68, "HSE06-D3": -1.79, "ωB97M-V": -1.45}, {"member": "bare monoclinic HfO₂(-111)", "note": "0.8 per nm²; Cl bonded to the surface's Hf at 2.53 Å; its class is unchecked against measurements", "r²SCAN+rVV10": -1.74, "rev-vdW-DF2": -1.5, "RPBE-D3": -1.31, "HSE06-D3": -1.58, "ωB97M-V": -1.51}, {"member": "bare monoclinic WO₃(001)", "note": "0.9 per nm²; Cl bonded to the surface's W at 2.63 Å; its class is unchecked against measurements", "r²SCAN+rVV10": -0.67, "rev-vdW-DF2": -0.68, "RPBE-D3": -0.36, "HSE06-D3": -0.38, "ωB97M-V": -0.35}], "agreement": {"margin": 0.05, "all methods": {"on_each_member's_sign": {"agree": 16, "disagree": 0}, "on_each_pair's_order": {"agree": 96, "disagree": 12, "too_close_to_tell": 12}}, "rev-vdW-DF2 against r²SCAN+rVV10": {"on_each_member's_sign": {"agree": 16, "disagree": 0}, "on_each_pair's_order": {"agree": 106, "disagree": 2, "too_close_to_tell": 12}, "mean_difference": 0.0525, "mean_absolute_difference_as_percent_of_the_mean_size": 7.1, "mean_absolute_difference_in_changes_between_members_as_percent_of_their_mean_size": 16.9}, "RPBE-D3 against r²SCAN+rVV10": {"on_each_member's_sign": {"agree": 16, "disagree": 0}, "on_each_pair's_order": {"agree": 105, "disagree": 5, "too_close_to_tell": 10}, "mean_difference": 0.194, "mean_absolute_difference_as_percent_of_the_mean_size": 13.3, "mean_absolute_difference_in_changes_between_members_as_percent_of_their_mean_size": 21.0}, "HSE06-D3 against r²SCAN+rVV10": {"on_each_member's_sign": {"agree": 14, "disagree": 0}, "on_each_pair's_order": {"agree": 78, "disagree": 3, "too_close_to_tell": 10}, "mean_difference": 0.229, "mean_absolute_difference_as_percent_of_the_mean_size": 13.9, "mean_absolute_difference_in_changes_between_members_as_percent_of_their_mean_size": 18.3}, "ωB97M-V against r²SCAN+rVV10": {"on_each_member's_sign": {"agree": 10, "disagree": 0}, "on_each_pair's_order": {"agree": 38, "disagree": 1, "too_close_to_tell": 6}, "mean_difference": 0.285, "mean_absolute_difference_as_percent_of_the_mean_size": 22.8, "mean_absolute_difference_in_changes_between_members_as_percent_of_their_mean_size": 15.8}}}]}